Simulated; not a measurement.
{"formula": "Zr5Mn4Ir", "space_group": "P4/mmm", "property": "Bader charges", "method": {"name": "r²SCAN, with Bader's analysis of the density", "program": "our DFT code", "known_error": "In our tests on over 100 crystals, our DFT code's and VASP's mean charges of an element differed by 0.01 e in the median, and by about 0.3 e at most, in perchlorates, where our DFT code's match a calculation with all the electrons."}, "notes": ["Sites are numbered by element in the order of the structure's list, and are given only where an element's atoms differ by 0.05 e or more.", "A Bader charge is not an oxidation state: in a salt it's usually smaller, and in an alloy it also counts how the atoms share the space.", "Our own script averages the atoms' charges, and gives any maximum of the density on a bond between two like atoms of a non-metal or metalloid to those atoms.", "Electrons between the atoms, as in an electride, count as an atom's unless the density has a maximum there.", "The values leave out spin–orbit coupling.", "The remaining notes are on the crystal's structure and ground state.", "r²SCAN can give a metal moments that are too large, or that the real one lacks, and can choose the wrong order.", "r²SCAN's large moments on Mn made several metals' volumes over 5% too large in our tests."], "caution": "The crystal's structure or ground state is in some doubt; see the notes after the results.", "structure": {"cell": {"a": 3.103, "c": 19.38}, "sites": [["Zr", "1a", 0, 0, 0], ["Zr", "2g", 0, 0, 0.2055], ["Zr", "2g", 0, 0, 0.4073], ["Mn", "2h", 0.5, 0.5, 0.1016], ["Mn", "2h", 0.5, 0.5, 0.306], ["Ir", "1d", 0.5, 0.5, 0.5]], "relaxed_in": "r²SCAN", "starting_structure": "a guess, made by putting other elements into a known structure and scaling its cell"}, "values": {"mean_charges_e": {"Zr": 0.93, "Mn": -0.73, "Ir": -1.74}, "charges_of_unlike_sites_e": {"Zr1": 0.73, "Zr2": 0.72, "Zr3": 1.24}, "mean_basin_volumes_Å3": {"Zr": 16.9, "Mn": 19.7, "Ir": 22.9}}, "ground_state": {"method": "r²SCAN", "program": "our DFT code", "energy_above_hull_meV_per_atom": 141, "magnetic_order": "antiferromagnetic"}, "notes_on_the_results": {"notes": ["The remaining notes are on the crystal's structure and ground state.", "The crystal's relaxation moved far from the starting structure."]}, "run_times": {"this_property": ["Our DFT code, r²SCAN single point with Bader charges (10 atoms, 484 k-points, spin-polarised): 43 s on 16 vCPUs (AMD EPYC)."]}}